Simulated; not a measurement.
{"material": "C2/c Ta₂O₅(100) on Pnma GeS(100)", "family": "junctions of semiconductors and insulators", "design": {"substrate": "GeS", "film": "Ta2O5", "fit": 1}, "method": "One abrupt interface between two stoichiometric slabs in vacuum, at 0 K, with the film strained to the substrate. Indices are on the axes of each space group's standard setting. Each crystal was relaxed beforehand in r²SCAN+rVV10 in VASP. The learned potential PET-MAD ranked its faces and endings, and with D3 chose the arrangement, and but for magnetic metals and some other magnets set the film's thinning and inner displacements and each slab's far face, which DFT holds as they are. r²SCAN+rVV10 in our DFT code (PAW, 480 eV, dipole correction) relaxed up to 6 Å on each side of the interface, and the same atoms of each slab alone, for up to three pairs of endings. The values are those of the pair with the highest work of separation less the cost of its two cuts, which is the potential's less what the bare slabs gain in DFT. Band edges are those of the unstrained bulk crystals in HSE06, plus any spin–orbit shift from r²SCAN in VASP, lined up by the atoms' potentials in each slab's middle, and followed to the interface along any field there.", "check_against_measurements": {"summary": "The valence offsets were compared with published measurements on 103 pairs, whatever face was measured, and the conduction offsets on 40, many of them derived from measured gaps. They were 0.91 and 0.93 eV off (root mean square). Half of the valence offsets were within 0.38 eV, but 19 missed by over 1 eV, and the worst by 3.9 eV. Sorted afterwards, those with a face that is said to be made neutral by a partly filled plane, or with a warning of a field, did no better than predicting no change, and those with a gap of over 6 eV were about 1.2 eV off. The work and the dipole are unchecked. About a fifth of the library was added after this comparison: most of its magnets, ordered alloys and semimetals, every crystal of over 24 atoms, and those with Pr, Nd or a noble gas.", "properties": {"valence offset": {"bar": "missed, with a mean error in a change of 0.92 eV, against a bar of 0.35 and 1.76 for predicting no change", "least_change_taken_as_resolved": "0.95 eV"}, "conduction offset": {"bar": "missed, with a mean error in a change of 0.70 eV, against a bar of 0.35 and 1.42 for predicting no change", "least_change_taken_as_resolved": "0.95 eV"}}}, "known_limit": "Our DFT code often warns that a k-mesh, which is shifted off Γ, lacks the crystal's symmetry. For 107 bulk crystals with that warning, the HSE06 gaps were within 0.1 eV of VASP's. Its effect on the slabs is untested.", "warnings": ["This is the B form of Ta₂O₅, which is made under pressure, and not the form of usual films.", "Nothing tests how far the two crystals would react in time, or whether this interface could be grown. Other faces, endings or oxygen contents can give very different values."], "substrate": {"formula": "GeS", "space_group": "Pnma", "lattice_lengths_A": [10.519, 3.602, 4.409], "face": "(100)", "cells_in_the_ending": 1, "outer_planes_before_relaxing": "GeS, GeS at 2.5 Å", "on_the_relaxed_bare_face": "each element's outermost atom lies at a depth of 0.0 Å for Ge and 0.3 Å for S", "hse06_gap_eV": 1.69, "r2scan_rvv10_gap_without_spin_orbit_coupling_eV": 1.3, "spin_orbit_coupling_included": true, "bare_ionisation_energy_eV": 5.16, "bare_electron_affinity_eV": 3.47}, "film": {"formula": "Ta2O5", "space_group": "C2/c", "lattice_lengths_A": [12.798, 4.838, 5.511], "face": "(100)", "cells_in_the_ending": 1, "outer_planes_before_relaxing": "O₂, Ta₂ at 0.8 Å, O₂ at 1.2 Å, O₂ at 2.5 Å", "on_the_relaxed_bare_face": "each element's outermost atom lies at a depth of 0.0 Å for O and 0.8 Å for Ta", "note": "The lattice lengths are the unstrained crystal's, and the bare levels the strained film's.", "hse06_gap_eV": 4.69, "r2scan_rvv10_gap_without_spin_orbit_coupling_eV": 3.68, "spin_orbit_coupling_included": true, "bare_ionisation_energy_eV": 8.84, "bare_electron_affinity_eV": 4.15}, "fit": "3 cells of Ta₂O₅(100) on 5 of GeS(100), with [001] along [011], in 79.4 Å² and 226 atoms; the film is strained by +3.3% and −3.9% in the plane and +0.4% along its normal", "values": {"valence_offset_eV": -3.55, "conduction_offset_eV": -0.55, "work_of_separation_J_per_m2": 0.38, "shortest_distance_across_A": 2.48, "interface_dipole_eV": 0.12, "alignment": "staggered (type II), with the lower conduction edge in Ta₂O₅ and the higher valence edge in GeS"}, "standard_errors": {}, "definitions": {"valence_offset_eV": "The film's valence edge less the substrate's.", "conduction_offset_eV": "The film's conduction edge less the substrate's.", "work_of_separation_J_per_m2": "The energy to part the interface into two relaxed slabs, with the film still strained.", "shortest_distance_across_A": "The shortest distance between an atom of the substrate and one of the film.", "interface_dipole_eV": "How far joining raises the film's levels against the substrate's, from where a common vacuum level puts them."}, "search": ["the learned potential PET-MAD, with D3's dispersion, relaxed 32 placings, and has a work of separation of 0.45 J/m² for this one", "GeS ends, before relaxing and in one cell of its face, in GeS, GeS at 2.5 Å", "Ta₂O₅ ends, before relaxing and in one cell of its face, in O₂, Ta₂ at 0.8 Å, O₂ at 1.2 Å, O₂ at 2.5 Å"], "other_endings": [], "bonding": "shortest distance across 2.48 Å (O–Ge, the film's atom first); contacts within 1.17 times their covalent radii and 0.7 Å of both atoms' shortest: none", "structure": {"cell_A": [[3.602, 4.409, 0.0], [-10.806, 8.819, 0.0], [0.0, 0.0, 57.6]], "symbols": "Ge S S Ge Ge S S Ge Ge S S Ge Ge S S Ge Ge S S Ge Ge S S Ge Ge S S Ge Ge S S Ge Ge S S Ge Ge S S Ge Ge S S Ge Ge S S Ge Ge S S Ge Ge S S Ge Ge S S Ge Ge S S Ge Ge S S Ge Ge S S Ge Ge S S Ge Ge S S Ge Ge S S Ge Ge S S Ge Ge S S Ge Ge S S Ge Ge S S Ge O O Ta Ta O O O O O O Ta Ta O O O O Ta Ta O O O O O O Ta Ta O O O O Ta Ta O O O O O O Ta Ta O O O O Ta Ta O O O O O O Ta Ta O O O O Ta Ta O O O O O O Ta Ta O O O O Ta Ta O O O O O O Ta Ta O O O O Ta Ta O O O O O O Ta Ta O O O O Ta Ta O O O O O O Ta Ta O O O O Ta Ta O O O O O O Ta Ta O O", "substrate_atoms": 100, "positions_from_the_learned_potential_A": [[-8.11, 7.06, 6.77], [-9.9, 8.66, 7.08], [-4.5, 10.87, 9.11], [-6.3, 9.28, 9.42], [-8.1, 8.24, 12.14], [-6.3, 11.05, 12.43], [-4.5, 8.85, 14.5], [-6.3, 10.44, 14.8], [-8.1, 7.19, 17.4], [-9.91, 8.79, 17.69], [-4.5, 10.99, 19.76], [-6.3, 9.4, 20.06], [-8.1, 8.24, 22.66], [-6.3, 11.05, 22.95], [-4.5, 8.85, 25.02], [-6.3, 10.44, 25.32], [-8.09, 7.06, 28.15], [-9.92, 8.66, 28.44], [-4.47, 10.86, 30.54], [-6.3, 9.32, 31.1], [-0.9, 7.06, 6.77], [-2.7, 8.66, 7.08], [-0.9, 6.47, 9.11], [-2.7, 4.87, 9.42], [-4.5, 3.83, 12.14], [-2.7, 6.64, 12.43], [-0.9, 4.44, 14.5], [-2.7, 6.03, 14.8], [-0.9, 7.19, 17.4], [-2.7, 8.79, 17.69], [-0.9, 6.58, 19.76], [-2.7, 4.99, 20.06], [-4.5, 3.83, 22.66], [-2.7, 6.64, 22.95], [-0.9, 4.44, 25.02], [-2.7, 6.03, 25.32], [-0.89, 7.26, 28.0], [-2.71, 8.81, 28.28], [-0.85, 6.66, 30.33], [-2.64, 5.03, 30.67], [-4.5, 7.06, 6.77], [-6.3, 8.66, 7.08], [-4.5, 6.47, 9.11], [-2.7, 9.28, 9.42], [-4.5, 8.24, 12.14], [-6.3, 6.64, 12.43], [-4.5, 4.44, 14.5], [-6.3, 6.03, 14.8], [-4.5, 7.19, 17.4], [-6.3, 8.79, 17.69], [-4.5, 6.58, 19.76], [-2.7, 9.4, 20.06], [-4.5, 8.24, 22.66], [-6.3, 6.64, 22.95], [-4.5, 4.44, 25.02], [-6.3, 6.03, 25.32], [-4.55, 7.17, 28.03], [-6.35, 8.65, 28.24], [-4.48, 6.56, 30.42], [-2.65, 9.27, 30.67], [-8.11, 11.46, 6.77], [0.9, 4.25, 7.08], [-8.1, 10.87, 9.11], [-9.9, 9.28, 9.42], [2.7, 3.83, 12.14], [0.9, 2.24, 12.43], [-8.1, 8.85, 14.5], [0.9, 1.63, 14.8], [-8.1, 11.6, 17.4], [0.9, 4.38, 17.69], [-8.1, 10.99, 19.76], [-9.91, 9.4, 20.06], [2.7, 3.83, 22.66], [0.9, 2.24, 22.95], [-8.1, 8.85, 25.02], [0.9, 1.63, 25.32], [-8.08, 11.45, 28.18], [0.94, 4.33, 28.2], [-8.19, 10.89, 30.56], [-10.03, 9.38, 30.74], [-0.9, 2.65, 6.77], [-2.7, 4.25, 7.08], [-0.9, 2.06, 9.11], [0.9, 4.87, 9.42], [-0.9, 3.83, 12.14], [-2.7, 2.24, 12.43], [2.7, 4.44, 14.5], [0.9, 6.03, 14.8], [-0.9, 2.78, 17.4], [-2.7, 4.38, 17.69], [-0.9, 2.17, 19.76], [0.9, 4.99, 20.06], [-0.9, 3.83, 22.66], [-2.7, 2.24, 22.95], [2.7, 4.44, 25.02], [0.9, 6.03, 25.32], [-0.89, 2.79, 27.91], [-2.66, 4.43, 28.28], [-0.9, 2.21, 30.21], [0.92, 5.0, 30.53], [-1.1, 1.85, 50.82], [-2.75, 6.87, 50.83], [0.84, 5.68, 49.98], [-2.99, 5.13, 49.97], [-1.06, 5.26, 49.86], [-3.02, 3.18, 49.87], [-3.42, 5.58, 48.19], [1.38, 5.34, 48.2], [-0.94, 5.96, 46.89], [-2.35, 3.44, 46.88], [-2.62, 5.35, 46.47], [1.0, 6.07, 46.47], [-4.43, 4.45, 45.64], [0.48, 4.13, 45.64], [-2.04, 4.73, 44.55], [0.26, 6.52, 44.56], [-3.85, 3.83, 43.73], [-0.25, 4.58, 43.72], [-1.92, 7.58, 43.32], [-0.56, 2.8, 43.33], [-0.56, 5.31, 41.98], [-3.07, 3.66, 41.99], [1.89, 5.8, 40.65], [-3.07, 6.17, 40.64], [0.22, 5.14, 40.24], [-3.38, 4.39, 40.25], [-1.59, 4.25, 39.42], [-0.29, 6.87, 39.41], [0.79, 4.51, 38.33], [-4.11, 4.84, 38.31], [-1.03, 3.61, 37.54], [-1.02, 7.29, 37.51], [-2.7, 3.0, 37.08], [-1.3, 5.53, 37.07], [-1.38, 7.99, 35.74], [-0.21, 3.42, 35.8], [-2.54, 3.64, 34.18], [-0.59, 5.72, 33.91], [-0.82, 7.66, 33.99], [-0.61, 3.8, 34.03], [-2.56, 7.11, 33.18], [-0.86, 2.06, 33.15], [-4.7, 4.79, 50.82], [-6.35, 9.81, 50.83], [-2.76, 8.62, 49.98], [-6.59, 8.07, 49.97], [-4.66, 8.2, 49.86], [-6.62, 6.12, 49.87], [-7.02, 8.52, 48.19], [-2.23, 8.28, 48.2], [-4.54, 8.9, 46.89], [-5.95, 6.37, 46.88], [-6.22, 8.29, 46.47], [-2.61, 9.01, 46.47], [-8.03, 7.39, 45.64], [-3.13, 7.07, 45.64], [-5.64, 7.67, 44.55], [-3.34, 9.46, 44.56], [-7.46, 6.77, 43.73], [-3.86, 7.52, 43.72], [-5.52, 10.52, 43.32], [-4.17, 5.74, 43.33], [-4.16, 8.25, 41.98], [-6.67, 6.6, 41.99], [-1.71, 8.74, 40.65], [-6.68, 9.11, 40.64], [-3.38, 8.08, 40.24], [-6.98, 7.33, 40.25], [-5.19, 7.18, 39.42], [-3.89, 9.81, 39.41], [-2.81, 7.45, 38.31], [-7.72, 7.78, 38.33], [-4.62, 6.56, 37.51], [-4.63, 10.24, 37.49], [-6.3, 5.95, 37.08], [-4.88, 8.48, 37.09], [-4.93, 10.92, 35.69], [-3.92, 6.4, 35.7], [-6.26, 6.52, 33.85], [-4.45, 8.73, 33.93], [-4.51, 10.71, 33.89], [-4.28, 6.81, 33.91], [-6.26, 10.17, 32.91], [-4.44, 4.96, 33.14], [-8.31, 7.73, 50.82], [0.85, 3.93, 50.83], [-6.37, 11.55, 49.98], [0.61, 2.19, 49.97], [-8.27, 11.14, 49.86], [-10.22, 9.06, 49.87], [0.19, 2.64, 48.19], [-5.83, 11.22, 48.2], [-8.14, 11.84, 46.89], [-9.55, 9.31, 46.88], [0.98, 2.41, 46.47], [-6.21, 11.95, 46.47], [-0.82, 1.51, 45.64], [-6.73, 10.01, 45.64], [-9.25, 10.61, 44.55], [-6.94, 12.4, 44.56], [-0.25, 0.89, 43.73], [-7.46, 10.46, 43.72], [1.69, 4.64, 43.32], [-7.77, 8.68, 43.33], [-7.76, 11.19, 41.98], [0.53, 0.72, 41.99], [-5.32, 11.68, 40.65], [0.53, 3.23, 40.64], [-6.98, 11.02, 40.24], [0.22, 1.45, 40.25], [-8.79, 10.12, 39.42], [-7.49, 12.75, 39.41], [-6.41, 10.4, 38.32], [-0.51, 1.9, 38.33], [-8.24, 9.49, 37.55], [2.58, 4.34, 37.54], [-9.9, 8.86, 37.08], [-8.51, 11.4, 37.07], [2.19, 5.16, 35.82], [-7.35, 9.27, 35.83], [-9.71, 9.91, 34.34], [-7.45, 11.78, 34.35], [2.8, 4.78, 34.11], [-7.87, 9.87, 34.15], [1.22, 4.02, 33.34], [-8.15, 8.15, 33.27]], "relaxed_positions_A": [[-8.11, 7.06, 6.77], [-9.9, 8.66, 7.08], [-4.5, 10.87, 9.11], [-6.3, 9.28, 9.42], [-8.1, 8.24, 12.14], [-6.3, 11.05, 12.43], [-4.5, 8.85, 14.5], [-6.3, 10.44, 14.8], [-8.1, 7.19, 17.4], [-9.91, 8.79, 17.69], [-4.5, 10.99, 19.76], [-6.3, 9.4, 20.06], [-8.1, 8.24, 22.66], [-6.3, 11.05, 22.95], [-4.5, 8.85, 25.02], [-6.3, 10.44, 25.32], [-8.11, 7.03, 28.14], [-9.94, 8.6, 28.42], [-4.5, 10.79, 30.53], [-6.34, 9.16, 30.73], [-0.9, 7.06, 6.77], [-2.7, 8.66, 7.08], [-0.9, 6.47, 9.11], [-2.7, 4.87, 9.42], [-4.5, 3.83, 12.14], [-2.7, 6.64, 12.43], [-0.9, 4.44, 14.5], [-2.7, 6.03, 14.8], [-0.9, 7.19, 17.4], [-2.7, 8.79, 17.69], [-0.9, 6.58, 19.76], [-2.7, 4.99, 20.06], [-4.5, 3.83, 22.66], [-2.7, 6.64, 22.95], [-0.9, 4.44, 25.02], [-2.7, 6.03, 25.32], [-0.83, 7.28, 27.98], [-2.69, 8.81, 28.26], [-0.8, 6.68, 30.34], [-2.57, 5.05, 30.68], [-4.5, 7.06, 6.77], [-6.3, 8.66, 7.08], [-4.5, 6.47, 9.11], [-2.7, 9.28, 9.42], [-4.5, 8.24, 12.14], [-6.3, 6.64, 12.43], [-4.5, 4.44, 14.5], [-6.3, 6.03, 14.8], [-4.5, 7.19, 17.4], [-6.3, 8.79, 17.69], [-4.5, 6.58, 19.76], [-2.7, 9.4, 20.06], [-4.5, 8.24, 22.66], [-6.3, 6.64, 22.95], [-4.5, 4.44, 25.02], [-6.3, 6.03, 25.32], [-4.49, 7.16, 28.06], [-6.35, 8.67, 28.28], [-4.45, 6.55, 30.47], [-2.62, 9.24, 30.65], [-8.11, 11.46, 6.77], [0.9, 4.25, 7.08], [-8.1, 10.87, 9.11], [-9.9, 9.28, 9.42], [2.7, 3.83, 12.14], [0.9, 2.24, 12.43], [-8.1, 8.85, 14.5], [0.9, 1.63, 14.8], [-8.1, 11.6, 17.4], [0.9, 4.38, 17.69], [-8.1, 10.99, 19.76], [-9.91, 9.4, 20.06], [2.7, 3.83, 22.66], [0.9, 2.24, 22.95], [-8.1, 8.85, 25.02], [0.9, 1.63, 25.32], [-8.13, 11.43, 28.13], [0.96, 4.34, 28.16], [-8.19, 10.8, 30.53], [-10.07, 9.35, 30.7], [-0.9, 2.65, 6.77], [-2.7, 4.25, 7.08], [-0.9, 2.06, 9.11], [0.9, 4.87, 9.42], [-0.9, 3.83, 12.14], [-2.7, 2.24, 12.43], [2.7, 4.44, 14.5], [0.9, 6.03, 14.8], [-0.9, 2.78, 17.4], [-2.7, 4.38, 17.69], [-0.9, 2.17, 19.76], [0.9, 4.99, 20.06], [-0.9, 3.83, 22.66], [-2.7, 2.24, 22.95], [2.7, 4.44, 25.02], [0.9, 6.03, 25.32], [-0.89, 2.83, 27.83], [-2.64, 4.47, 28.3], [-0.89, 2.19, 30.15], [0.94, 5.01, 30.48], [-1.12, 1.86, 50.78], [-2.76, 6.88, 50.79], [0.82, 5.68, 49.94], [-3.0, 5.13, 49.93], [-1.08, 5.27, 49.82], [-3.03, 3.19, 49.83], [-3.43, 5.59, 48.15], [1.36, 5.35, 48.16], [-0.95, 5.97, 46.85], [-2.36, 3.44, 46.84], [-2.63, 5.36, 46.43], [0.98, 6.08, 46.43], [-4.44, 4.45, 45.6], [0.46, 4.14, 45.59], [-2.06, 4.74, 44.51], [0.25, 6.52, 44.51], [-3.87, 3.84, 43.69], [-0.27, 4.59, 43.68], [-1.93, 7.59, 43.28], [-0.58, 2.81, 43.29], [-0.57, 5.32, 41.94], [-3.09, 3.67, 41.95], [1.87, 5.81, 40.61], [-3.09, 6.18, 40.6], [0.21, 5.15, 40.2], [-3.39, 4.4, 40.21], [-1.6, 4.25, 39.38], [-0.3, 6.87, 39.37], [0.79, 4.52, 38.3], [-4.12, 4.86, 38.28], [-1.02, 3.63, 37.47], [-1.03, 7.33, 37.45], [-2.7, 3.02, 37.06], [-1.29, 5.55, 37.05], [-1.41, 7.99, 35.71], [-0.21, 3.41, 35.76], [-2.55, 3.64, 34.23], [-0.59, 5.71, 33.9], [-0.82, 7.66, 33.94], [-0.62, 3.8, 33.96], [-2.56, 7.06, 33.15], [-0.93, 2.08, 33.09], [-4.72, 4.8, 50.78], [-6.37, 9.82, 50.79], [-2.78, 8.62, 49.94], [-6.61, 8.07, 49.93], [-4.68, 8.21, 49.82], [-6.63, 6.13, 49.83], [-7.03, 8.53, 48.15], [-2.24, 8.29, 48.16], [-4.55, 8.91, 46.85], [-5.97, 6.38, 46.84], [-6.24, 8.3, 46.43], [-2.62, 9.02, 46.43], [-8.04, 7.39, 45.6], [-3.14, 7.08, 45.59], [-5.66, 7.68, 44.51], [-3.35, 9.46, 44.51], [-7.47, 6.78, 43.69], [-3.87, 7.53, 43.68], [-5.53, 10.53, 43.28], [-4.18, 5.75, 43.29], [-4.17, 8.26, 41.94], [-6.69, 6.61, 41.95], [-1.73, 8.75, 40.61], [-6.69, 9.11, 40.6], [-3.4, 8.09, 40.2], [-6.99, 7.33, 40.21], [-5.21, 7.19, 39.38], [-3.91, 9.81, 39.37], [-2.82, 7.46, 38.29], [-7.73, 7.79, 38.3], [-4.61, 6.58, 37.43], [-4.63, 10.27, 37.43], [-6.3, 5.97, 37.05], [-4.88, 8.49, 37.05], [-4.95, 10.94, 35.67], [-3.93, 6.37, 35.66], [-6.25, 6.55, 33.77], [-4.38, 8.71, 33.98], [-4.53, 10.7, 33.83], [-4.3, 6.82, 33.85], [-6.23, 10.13, 33.01], [-4.46, 4.93, 33.1], [-8.32, 7.74, 50.78], [0.84, 3.94, 50.79], [-6.38, 11.56, 49.94], [0.6, 2.19, 49.93], [-8.28, 11.15, 49.82], [-10.24, 9.07, 49.83], [0.17, 2.65, 48.15], [-5.84, 11.23, 48.16], [-8.16, 11.85, 46.85], [-9.57, 9.32, 46.84], [0.97, 2.42, 46.43], [-6.22, 11.96, 46.43], [-0.84, 1.52, 45.6], [-6.74, 10.02, 45.59], [-9.26, 10.62, 44.51], [-6.96, 12.4, 44.51], [-0.27, 0.9, 43.69], [-7.47, 10.47, 43.68], [1.67, 4.65, 43.28], [-7.78, 8.69, 43.29], [-7.78, 11.2, 41.94], [0.52, 0.73, 41.95], [-5.33, 11.69, 40.61], [0.51, 3.24, 40.6], [-7.0, 11.02, 40.2], [0.21, 1.46, 40.21], [-8.81, 10.13, 39.38], [-7.51, 12.75, 39.37], [-6.41, 10.41, 38.29], [-0.52, 1.91, 38.3], [-8.22, 9.51, 37.48], [2.57, 4.38, 37.46], [-9.91, 8.89, 37.05], [-8.51, 11.43, 37.06], [2.17, 5.17, 35.77], [-7.37, 9.28, 35.78], [-9.74, 9.91, 34.26], [-7.51, 11.8, 34.35], [2.8, 4.79, 34.03], [-7.87, 9.87, 34.07], [1.2, 4.01, 33.29], [-8.2, 8.14, 33.26]], "largest_force_eV_per_A": 0.076}, "run_times": ["structure search with the learned potential PET-MAD and D3 (226 atoms): 489 s on 16 vCPUs (AMD EPYC).", "r²SCAN+rVV10 potentials and edges of a bulk crystal in our DFT code, 2 runs (8 to 14 atoms): 6 to 9 s each on 16 vCPUs (Intel Xeon).", "HSE06 band edges of a bulk crystal in our DFT code, 2 runs (8 to 14 atoms): 6 to 10 s each on 16 vCPUs (AMD EPYC).", "r²SCAN+rVV10 relaxation of a slab in our DFT code, 3 runs (100 to 226 atoms): 129 to 2,518 s each on 16 vCPUs (AMD EPYC, Intel Xeon).", "r²SCAN+rVV10 single point of a slab in our DFT code, 3 runs (100 to 226 atoms): 54 to 414 s each on 16 vCPUs (AMD EPYC)."]}